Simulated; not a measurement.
{"material": "F-43m ZnS(110) on R-3m Bi₂Te₂Se(0001)", "family": "junctions of semiconductors and insulators", "design": {"substrate": "Bi2Te2Se", "film": "ZnS", "fit": 1}, "method": "One abrupt interface between two stoichiometric slabs in vacuum, at 0 K, with the film strained to the substrate. Indices are on the axes of each space group's standard setting. Each crystal was relaxed beforehand in r²SCAN+rVV10 in VASP. The learned potential PET-MAD ranked its faces and endings, and with D3 chose the arrangement, and but for magnetic metals and some other magnets set the film's thinning and inner displacements and each slab's far face, which DFT holds as they are. r²SCAN+rVV10 in our DFT code (PAW, 480 eV, dipole correction) relaxed up to 6 Å on each side of the interface, and the same atoms of each slab alone, for up to three pairs of endings. The values are those of the pair with the highest work of separation less the cost of its two cuts, which is the potential's less what the bare slabs gain in DFT. Band edges are those of the unstrained bulk crystals in HSE06, plus any spin–orbit shift, lined up by the atoms' potentials in each slab's middle, and followed to the interface along any field there. The spin–orbit shifts of Bi₂Te₂Se are HSE06's own, on that build. They're how far the whole zone's edges move, against the mean potential, when the coupling is turned on. The spin–orbit shifts of ZnS are from r²SCAN in VASP.", "check_against_measurements": {"summary": "The valence offsets were compared with published measurements on 103 pairs, whatever face was measured, and the conduction offsets on 40, many of them derived from measured gaps. They were 0.91 and 0.93 eV off (root mean square). Half of the valence offsets were within 0.38 eV, but 19 missed by over 1 eV, and the worst by 3.9 eV. Sorted afterwards, those with a face that is said to be made neutral by a partly filled plane, or with a warning of a field, did no better than predicting no change, and those with a gap of over 6 eV were about 1.2 eV off. The work and the dipole are unchecked. About a fifth of the library was added after this comparison: most of its magnets, ordered alloys and semimetals, every crystal of over 24 atoms, and those with Pr, Nd or a noble gas.", "properties": {"valence offset": {"bar": "missed, with a mean error in a change of 0.92 eV, against a bar of 0.35 and 1.76 for predicting no change", "least_change_taken_as_resolved": "0.95 eV"}, "conduction offset": {"bar": "missed, with a mean error in a change of 0.70 eV, against a bar of 0.35 and 1.42 for predicting no change", "least_change_taken_as_resolved": "0.95 eV"}}}, "known_limit": "Our DFT code often warns that a k-mesh, which is shifted off Γ, lacks the crystal's symmetry. For 107 bulk crystals with that warning, the HSE06 gaps were within 0.1 eV of VASP's. Its effect on the slabs is untested.", "warnings": ["Nothing tests how far the two crystals would react in time, or whether this interface could be grown. Other faces, endings or oxygen contents can give very different values."], "caution": "Some of these results are doubtful; see the notes after them.", "substrate": {"formula": "Bi2Te2Se", "space_group": "R-3m", "lattice_lengths_A": [4.306, 4.306, 30.945], "face": "(0001)", "cells_in_the_ending": 1, "outer_planes_before_relaxing": "Te, Bi at 1.8 Å", "on_the_relaxed_bare_face": "each element's outermost atom lies at a depth of 0.0 Å for Te, 1.8 Å for Bi and 3.6 Å for Se", "hse06_gap_eV": 0.24, "r2scan_rvv10_gap_without_spin_orbit_coupling_eV": 0.54, "spin_orbit_coupling_included": true, "bare_ionisation_energy_eV": 5.41, "bare_electron_affinity_eV": 5.17}, "film": {"formula": "ZnS", "space_group": "F-43m", "lattice_lengths_A": [5.37, 5.37, 5.37], "face": "(110)", "cells_in_the_ending": 1, "outer_planes_before_relaxing": "ZnS, ZnS at 1.9 Å", "on_the_relaxed_bare_face": "each element's outermost atom lies at a depth of 0.0 Å for S and 0.6 Å for Zn", "note": "The lattice lengths are the unstrained crystal's, and the bare levels the strained film's.", "hse06_gap_eV": 3.4, "r2scan_rvv10_gap_without_spin_orbit_coupling_eV": 2.7, "spin_orbit_coupling_included": true, "bare_ionisation_energy_eV": 6.78, "bare_electron_affinity_eV": 3.38}, "fit": "4 cells of ZnS(110) on 5 of Bi₂Te₂Se(0001), with [1-10] along [10-10], in 80.3 Å² and 155 atoms; the film is strained by +0.2% and −1.8% in the plane and +0.5% along its normal", "values": {"valence_offset_eV": -1.08, "conduction_offset_eV": 2.09, "work_of_separation_J_per_m2": 0.25, "shortest_distance_across_A": 3.3, "interface_dipole_eV": 0.3, "alignment": "straddling (type I), with the lower conduction edge in Bi₂Te₂Se and the higher valence edge in Bi₂Te₂Se"}, "standard_errors": {}, "definitions": {"valence_offset_eV": "The film's valence edge less the substrate's.", "conduction_offset_eV": "The film's conduction edge less the substrate's.", "work_of_separation_J_per_m2": "The energy to part the interface into two relaxed slabs, with the film still strained.", "shortest_distance_across_A": "The shortest distance between an atom of the substrate and one of the film.", "interface_dipole_eV": "How far joining raises the film's levels against the substrate's, from where a common vacuum level puts them."}, "search": ["the learned potential PET-MAD, with D3's dispersion, relaxed 32 placings, and has a work of separation of 0.28 J/m² for this one", "Bi₂Te₂Se ends, before relaxing and in one cell of its face, in Te, Bi at 1.8 Å", "ZnS ends, before relaxing and in one cell of its face, in ZnS, ZnS at 1.9 Å"], "other_endings": [], "bonding": "shortest distance across 3.30 Å (Zn–Te, the film's atom first); contacts within 1.17 times their covalent radii and 0.7 Å of both atoms' shortest: none", "structure": {"cell_A": [[0.0, 7.459, 0.0], [-10.766, -3.729, 0.0], [0.0, 0.0, 61.44]], "symbols": "Te Bi Se Bi Te Te Bi Se Bi Te Te Bi Se Bi Te Te Bi Se Bi Te Te Bi Se Bi Te Te Bi Se Bi Te Te Bi Se Bi Te Te Bi Se Bi Te Te Bi Se Bi Te Te Bi Se Bi Te Te Bi Se Bi Te Te Bi Se Bi Te Te Bi Se Bi Te Te Bi Se Bi Te Te Bi Se Bi Te Zn S Zn S Zn S Zn S Zn S Zn S Zn S Zn S Zn S Zn S Zn S Zn S Zn S Zn S Zn S Zn S Zn S Zn S Zn S Zn S Zn S Zn S Zn S Zn S Zn S Zn S Zn S Zn S Zn S Zn S Zn S Zn S Zn S Zn S Zn S Zn S Zn S Zn S Zn S Zn S", "substrate_atoms": 75, "positions_from_the_learned_potential_A": [[-8.6, 0.0, 6.69], [-6.45, 1.25, 8.45], [-8.61, 2.49, 10.3], [-4.31, 0.0, 12.14], [-6.46, 1.24, 13.89], [-8.61, 2.49, 17.0], [-4.31, 0.0, 18.76], [-6.46, 1.24, 20.6], [-8.61, 2.49, 22.45], [-6.46, 3.73, 24.21], [-6.46, 1.24, 27.31], [-8.61, 2.49, 29.07], [-8.6, 0.0, 30.94], [-6.46, 1.23, 32.81], [-8.68, 2.48, 34.55], [-4.3, 0.0, 6.69], [-2.15, 1.25, 8.45], [-4.3, 2.49, 10.3], [-0.0, 0.0, 12.14], [-2.15, 1.24, 13.89], [-4.31, 2.49, 17.0], [-0.0, 0.0, 18.76], [-2.15, 1.24, 20.6], [-4.31, 2.49, 22.45], [-2.15, 3.73, 24.21], [-2.15, 1.24, 27.31], [-4.31, 2.49, 29.07], [-4.32, 0.01, 30.94], [-2.17, 1.24, 32.78], [-4.28, 2.49, 34.58], [-6.45, 3.73, 6.69], [-4.3, 4.98, 8.45], [-6.45, -1.24, 10.3], [-2.15, 3.73, 12.14], [-4.31, 4.97, 13.89], [-6.46, -1.24, 17.0], [-2.15, 3.73, 18.76], [-4.31, 4.97, 20.6], [-6.46, -1.24, 22.45], [-4.31, -0.0, 24.21], [-4.31, 4.97, 27.31], [-6.46, -1.24, 29.07], [-6.48, 3.72, 30.86], [-4.33, 4.92, 32.7], [-6.43, -1.27, 34.44], [-10.76, -3.72, 6.69], [-8.61, -2.48, 8.45], [-10.76, -1.24, 10.3], [-6.46, 3.73, 12.14], [-8.61, -2.49, 13.89], [-10.77, -1.24, 17.0], [-6.46, 3.73, 18.76], [-8.61, -2.49, 20.6], [-0.0, 2.49, 22.45], [-8.61, -0.0, 24.21], [-8.61, -2.49, 27.31], [-0.0, 2.49, 29.07], [-0.01, 0.0, 30.9], [-8.63, -2.5, 32.74], [-10.72, -1.25, 34.52], [-2.14, 3.73, 6.69], [-10.76, 1.25, 8.45], [-2.15, 6.22, 10.3], [-8.61, 0.0, 12.14], [-0.0, 4.97, 13.89], [-2.15, 6.22, 17.0], [-8.61, 0.0, 18.76], [-0.0, 4.97, 20.6], [-2.15, 6.22, 22.45], [-0.0, 7.46, 24.21], [-10.77, 1.24, 27.31], [-2.15, 6.22, 29.07], [-2.14, 3.73, 30.88], [-0.01, 4.93, 32.76], [-2.23, 6.2, 34.43], [-5.29, 4.3, 54.17], [-4.2, 2.44, 54.75], [-8.37, -1.29, 52.8], [-6.99, 4.3, 52.68], [-5.65, 4.3, 50.77], [-4.28, -1.3, 50.82], [-2.97, 2.42, 48.9], [-6.99, 4.29, 48.9], [-5.66, 4.29, 46.99], [-4.3, 2.42, 46.99], [-8.35, -1.3, 45.08], [-6.99, 4.29, 45.08], [-5.66, 4.29, 43.17], [-4.3, -1.3, 43.17], [-8.34, -1.3, 41.3], [-6.98, 4.29, 41.26], [-5.68, 4.29, 39.31], [-4.31, -1.29, 39.38], [-8.0, -1.29, 37.88], [-6.88, 4.31, 37.36], [-10.67, 0.57, 54.17], [-9.59, -1.29, 54.75], [-2.98, 6.16, 52.8], [-1.61, 4.3, 52.68], [-0.27, 4.3, 50.77], [-9.66, 2.43, 50.82], [-8.35, -1.3, 48.9], [-1.6, 4.29, 48.9], [-0.28, 4.29, 46.99], [-9.68, -1.3, 46.99], [-2.97, 6.15, 45.08], [-1.6, 4.29, 45.08], [-0.28, 4.29, 43.17], [-9.68, 2.42, 43.17], [-2.96, 6.16, 41.29], [-1.59, 4.3, 41.25], [-0.29, 4.3, 39.3], [-9.68, 2.44, 39.34], [-2.63, 6.17, 37.86], [-1.52, 4.3, 37.36], [-5.29, 0.57, 54.17], [-4.2, -1.29, 54.75], [-8.37, 2.44, 52.8], [-6.99, 0.57, 52.68], [-5.65, 0.57, 50.77], [-4.28, 2.43, 50.82], [-2.97, 6.15, 48.9], [-6.99, 0.56, 48.9], [-5.66, 0.56, 46.99], [-4.3, -1.3, 46.99], [-8.35, 2.42, 45.08], [-6.99, 0.56, 45.08], [-5.66, 0.56, 43.17], [-4.3, 2.42, 43.17], [-8.36, 2.43, 41.27], [-6.98, 0.57, 41.26], [-5.68, 0.58, 39.31], [-4.3, 2.44, 39.38], [-8.08, 2.44, 37.71], [-6.89, 0.57, 37.36], [-10.67, -3.16, 54.17], [-9.59, 2.44, 54.75], [-2.98, 2.44, 52.8], [-1.61, 0.57, 52.68], [-0.27, 0.57, 50.77], [-9.66, -1.3, 50.82], [-8.35, 2.42, 48.9], [-1.6, 0.56, 48.9], [-0.28, 0.56, 46.99], [-9.68, 2.42, 46.99], [-2.97, 2.42, 45.08], [-1.6, 0.56, 45.08], [-0.28, 0.56, 43.17], [-9.68, -1.3, 43.17], [-2.96, 2.43, 41.29], [-1.59, 0.57, 41.25], [-0.29, 0.57, 39.31], [-9.68, -1.29, 39.39], [-2.68, 2.44, 37.79], [-1.51, 0.58, 37.36]], "relaxed_positions_A": [[-8.6, 0.0, 6.69], [-6.45, 1.25, 8.45], [-8.61, 2.49, 10.3], [-4.31, 0.0, 12.14], [-6.46, 1.24, 13.89], [-8.61, 2.49, 17.0], [-4.31, 0.0, 18.76], [-6.46, 1.24, 20.6], [-8.61, 2.49, 22.45], [-6.46, 3.73, 24.21], [-6.46, 1.24, 27.31], [-8.61, 2.49, 29.07], [-8.6, 0.0, 30.94], [-6.46, 1.22, 32.8], [-8.67, 2.47, 34.53], [-4.3, 0.0, 6.69], [-2.15, 1.25, 8.45], [-4.3, 2.49, 10.3], [0.0, 0.0, 12.14], [-2.15, 1.24, 13.89], [-4.31, 2.49, 17.0], [0.0, 0.0, 18.76], [-2.15, 1.24, 20.6], [-4.31, 2.49, 22.45], [-2.15, 3.73, 24.21], [-2.15, 1.24, 27.31], [-4.31, 2.49, 29.07], [-4.32, 0.01, 30.94], [-2.16, 1.24, 32.78], [-4.29, 2.49, 34.57], [-6.45, 3.73, 6.69], [-4.3, 4.98, 8.45], [-6.45, -1.24, 10.3], [-2.15, 3.73, 12.14], [-4.31, 4.97, 13.89], [-6.46, -1.24, 17.0], [-2.15, 3.73, 18.76], [-4.31, 4.97, 20.6], [-6.46, -1.24, 22.45], [-4.31, 0.0, 24.21], [-4.31, 4.97, 27.31], [-6.46, -1.24, 29.07], [-6.47, 3.71, 30.87], [-4.32, 4.93, 32.69], [-6.43, -1.28, 34.43], [-10.76, -3.72, 6.69], [-8.61, -2.48, 8.45], [-10.76, -1.24, 10.3], [-6.46, 3.73, 12.14], [-8.61, -2.49, 13.89], [-10.77, -1.24, 17.0], [-6.46, 3.73, 18.76], [-8.61, -2.49, 20.6], [0.0, 2.49, 22.45], [-8.61, 0.0, 24.21], [-8.61, -2.49, 27.31], [0.0, 2.49, 29.07], [-0.01, -0.01, 30.91], [-8.62, -2.5, 32.74], [-10.72, -1.26, 34.52], [-2.14, 3.73, 6.69], [-10.76, 1.25, 8.45], [-2.15, 6.22, 10.3], [-8.61, 0.0, 12.14], [0.0, 4.97, 13.89], [-2.15, 6.22, 17.0], [-8.61, 0.0, 18.76], [0.0, 4.97, 20.6], [-2.15, 6.22, 22.45], [0.0, 7.46, 24.21], [-10.77, 1.24, 27.31], [-2.15, 6.22, 29.07], [-2.13, 3.72, 30.89], [-0.01, 4.93, 32.75], [-2.21, 6.19, 34.43], [-5.29, 4.31, 54.2], [-4.21, 2.45, 54.78], [-8.37, -1.28, 52.83], [-6.99, 4.31, 52.71], [-5.66, 4.31, 50.8], [-4.28, -1.29, 50.85], [-2.97, 2.43, 48.93], [-6.99, 4.3, 48.93], [-5.67, 4.3, 47.02], [-4.3, 2.43, 47.02], [-8.36, -1.3, 45.11], [-6.99, 4.3, 45.11], [-5.67, 4.3, 43.2], [-4.3, -1.3, 43.2], [-8.34, -1.3, 41.32], [-6.98, 4.3, 41.28], [-5.68, 4.29, 39.33], [-4.31, -1.29, 39.41], [-8.0, -1.29, 37.9], [-6.89, 4.3, 37.38], [-10.67, 0.58, 54.2], [-9.59, -1.28, 54.78], [-2.99, 6.17, 52.83], [-1.61, 4.31, 52.71], [-0.27, 4.31, 50.8], [-9.66, 2.44, 50.85], [-8.36, -1.3, 48.93], [-1.61, 4.3, 48.93], [-0.28, 4.3, 47.02], [-9.68, -1.3, 47.02], [-2.97, 6.16, 45.11], [-1.61, 4.3, 45.11], [-0.28, 4.3, 43.2], [-9.68, 2.43, 43.2], [-2.96, 6.16, 41.32], [-1.59, 4.3, 41.28], [-0.29, 4.3, 39.32], [-9.69, 2.44, 39.39], [-2.63, 6.17, 37.88], [-1.51, 4.3, 37.37], [-5.29, 0.58, 54.2], [-4.21, -1.28, 54.78], [-8.37, 2.44, 52.83], [-6.99, 0.58, 52.71], [-5.66, 0.58, 50.8], [-4.28, 2.44, 50.85], [-2.97, 6.16, 48.93], [-6.99, 0.57, 48.93], [-5.67, 0.57, 47.02], [-4.3, -1.3, 47.02], [-8.36, 2.43, 45.11], [-6.99, 0.57, 45.11], [-5.67, 0.57, 43.2], [-4.3, 2.43, 43.2], [-8.36, 2.43, 41.3], [-6.98, 0.57, 41.29], [-5.68, 0.58, 39.34], [-4.3, 2.44, 39.41], [-8.07, 2.44, 37.78], [-6.89, 0.58, 37.39], [-10.67, -3.15, 54.2], [-9.59, 2.45, 54.78], [-2.99, 2.44, 52.83], [-1.61, 0.58, 52.71], [-0.27, 0.58, 50.8], [-9.66, -1.29, 50.85], [-8.36, 2.43, 48.93], [-1.61, 0.57, 48.93], [-0.28, 0.57, 47.02], [-9.68, 2.43, 47.02], [-2.97, 2.43, 45.11], [-1.61, 0.57, 45.11], [-0.28, 0.57, 43.2], [-9.68, -1.3, 43.2], [-2.96, 2.43, 41.32], [-1.59, 0.57, 41.28], [-0.29, 0.58, 39.33], [-9.68, -1.29, 39.42], [-2.68, 2.44, 37.83], [-1.51, 0.58, 37.38]], "largest_force_eV_per_A": 0.015}, "notes_on_the_results": {"warnings": ["Spin–orbit coupling may close or invert Bi₂Te₂Se's gap, so its edges may be out by a few tenths of an eV.", "The comparison with measurements had no search of the whole zone, and took every spin–orbit shift from r²SCAN, so it doesn't test how the edges of Bi₂Te₂Se are found here."]}, "run_times": ["structure search with the learned potential PET-MAD and D3 (155 atoms): 157 s on 16 vCPUs (AMD EPYC).", "r²SCAN+rVV10 potentials and edges of a bulk crystal in our DFT code, 2 runs (2 to 5 atoms): 4 to 8 s each on 16 vCPUs (AMD EPYC).", "HSE06 band edges of a bulk crystal in our DFT code, 2 runs (2 to 5 atoms): 9 to 10 s each on 16 vCPUs (AMD EPYC, Intel Xeon).", "r²SCAN+rVV10 relaxation of a slab in our DFT code, 3 runs (75 to 155 atoms): 22 to 160 s each on 16 vCPUs (AMD EPYC).", "r²SCAN+rVV10 single point of a slab in our DFT code, 3 runs (75 to 155 atoms): 44 to 490 s each on 16 vCPUs (AMD EPYC, Intel Xeon).", "HSE06 band edges of Bi₂Te₂Se, at listed points and over the zone, in our DFT code (5 atoms): 17 s on 16 vCPUs (Intel Xeon).", "HSE06 band edges of Bi₂Te₂Se over the zone, without and with spin–orbit coupling, each started from r²SCAN, in our DFT code (5 atoms): 172 s on 16 vCPUs (Intel Xeon).", "HSE06 band edges of ZnS, at listed points and over the zone, in our DFT code (2 atoms): 8 s on 16 vCPUs (AMD EPYC)."]}